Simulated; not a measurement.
{"property": "how strain changes a point defect's energies", "host": "silicon", "formula": "Si", "defect": "Bi on a site of Si paired with Se on a site of Si", "symbol": "Bi_Si–Se_Si", "method": "Plane-wave PAW DFT, in a supercell of 256 sites with one k-point away from Γ, Gaussian smearing of 0.01 eV and no symmetry, at 0 K and without vibrations, dispersion or spin–orbit coupling. Each charge starts from its own lowest site, structure and spin, which a search of many sites, rebonded shapes and random moves had found in r²SCAN and HSE06, without strain and with an older build. HSE06 relaxed the atoms to 0.005 eV/Å without strain, and to 0.01 at each strain of the series. DD-r²SCAN and r²SCAN each moved the atoms again, without strain. Each method has its own lattice and elastic constants, and its cutoff's middle is 390 eV in HSE06, 450 eV in DD-r²SCAN and 450 eV in r²SCAN. DD-r²SCAN is a dielectric-dependent global hybrid on r²SCAN, whose 8.5% of exact exchange is the inverse of r²SCAN's optical permittivity. G₀W₀ gives only the slope of the host's gap, on r²SCAN's orbitals and lattice and among 6×6×6 k-points, and warned that its gap or screening isn't converged. Each relaxed cell was searched for lower electronic states, with an open shell's net spin held. A strained one starts from the unstrained structure and magnetic order, so another form may come lower under strain. Dipoles come from the stress less the perfect supercell's, averaged over the defect's own symmetry. Charged formation energies have Kumagai and Oba's correction, with r²SCAN's static permittivity and its slope in the strain. Their dipoles take the band edge's own slope, in place of the program's estimated offset.", "known_error": "Against measurements, and as a share of their mean size, HSE06 missed the volumes of 12 dopants in Si, Ge, GaAs and diamond by 20% on average, the pressure shifts of 16 levels in Si, Ge, GaAs and InP by 19%, and the traceless dipoles of 6 defects in Si and diamond by 26%, with every clear sign right. Most of those levels' shifts are largely the band's own. No other host was checked, and so no oxide or nitride.", "definitions": "Strain and stress are positive in tension. The conventional cell's a lies along x and its b in the plane of x and y, and tensors are listed as xx, yy, zz, yz, xz and xy. The elastic dipole is minus the formation energy's slope in the strain, with the atoms' chemical potentials fixed. The relaxation volume is that energy's slope in the pressure, where 1 Å³ is 6.24 meV/GPa. It's the crystal's change of volume at a fixed number of sites. An atom's listed neighbours are only its nearest, and may leave out bonds that are over about a tenth longer. A charged defect's values depend on where its electrons go, and have the Fermi level tied to the valence band's top unless they name the conduction band. Where a strain splits either edge, dipoles and slopes take its mean, while the series takes the highest valence state and the lowest conduction one. Under biaxial strain the crystal is a film on the named plane with a free face, and under uniaxial stress a bar along the named direction with free sides, both by linear elasticity. Slopes are for the printed orientation under each equivalent plane or direction. The series takes at each sign the one that lowers the energy most, as if the defect could turn. Each charge is oriented and turned by itself, so the difference of two charges' printed slopes needn't be a level's.", "notes": [], "host_crystal": {"space_group": "Fd-3m", "a_b_c_Å": {"HSE06": [5.439, 5.439, 5.439], "DD-r²SCAN": [5.438, 5.438, 5.438], "r²SCAN": [5.444, 5.444, 5.444]}, "volume_per_atom_Å3": {"HSE06": 20.11, "DD-r²SCAN": 20.1, "r²SCAN": 20.17}, "bulk_modulus_GPa": {"HSE06": 98, "DD-r²SCAN": 99, "r²SCAN": 97}, "elastic_constants_in_HSE06_GPa": {"C11": 169, "C12": 63, "C44": 81}, "band_gap_eV": {"HSE06": 1.14, "DD-r²SCAN": 1.13, "r²SCAN": 0.77}, "gap_under_pressure_meV_per_GPa": {"HSE06": -17.8, "DD-r²SCAN": -17.0, "r²SCAN": -17.7, "G₀W₀": -15.4}, "dipole_to_add_per_unit_charge_for_the_conduction_band_in_HSE06_eV": [-1.7, -1.7, -1.7, 0.0, 0.0, 0.0]}, "states": [{"charge": 1, "net_spin_μB": 0, "structure_in_HSE06": {"point_group_within_0.04_Å": "3m", "in_words": "One Bi has 3 Si at 2.62 Å, and lies 0.25 Å from a site of Si, which in the perfect crystal has 4 neighbours at a mean 2.35 Å. One Se lies between the sites, with 3 Si at 2.40 Å. A site of Si, which in the perfect crystal has 4 neighbours at a mean 2.35 Å, is empty, with 1 Bi at 2.10 Å and 3 Si at 2.56 Å from its middle.", "nearest_atoms_Å": ["Se -0.84 0.84 0.84", "Bi 1.03 -1.03 -1.03", "Si 1.24 1.69 1.69", "Si -1.69 1.69 -1.24", "Si -1.69 -1.24 1.69", "Si -0.23 -2.65 -2.65", "Si 2.65 0.23 -2.65", "Si 2.65 -2.65 0.23"]}, "Bader_charges_and_volumes_in_HSE06": "Bi -0.05 e and 32.3 Å³; Se -1.11 e and 26.4 Å³", "elastic_dipole_eV": {"HSE06": [11.1, 11.1, 11.1, 3.2, -3.2, -3.2], "DD-r²SCAN": [11.6, 11.6, 11.6, 3.4, -3.4, -3.4], "r²SCAN": [11.5, 11.5, 11.5, 3.2, -3.2, -3.2]}, "relaxation_volume_Å3": {"HSE06": 18.1, "DD-r²SCAN": 18.8, "r²SCAN": 19.1}, "relaxation_volume_with_the_Fermi_level_at_the_conduction_band_Å3": {"HSE06": 15.2, "DD-r²SCAN": 16.0, "r²SCAN": 16.3}, "slopes_of_the_formation_energy": {"meV_per_%_of_biaxial_strain": {"(0 0 1), (0 1 0), (1 0 0)": {"HSE06": -139, "DD-r²SCAN": -147, "r²SCAN": -146}}, "meV_per_%_of_strain_under_uniaxial_stress": {"[1 1 0], [1 0 1], [0 1 -1]": {"HSE06": -31, "DD-r²SCAN": -33, "r²SCAN": -34}, "[1 -1 0], [1 0 -1], [0 1 1]": {"HSE06": -99, "DD-r²SCAN": -104, "r²SCAN": -103}}}}, {"charge": 0, "net_spin_μB": 1, "structure_in_HSE06": {"point_group_within_0.04_Å": "3m", "in_words": "One Bi has 3 Si at 2.62 Å, and lies 0.25 Å from a site of Si, which in the perfect crystal has 4 neighbours at a mean 2.35 Å. One Se has 3 Si at 2.44 Å, and lies 1.04 Å from a site of Si, which in the perfect crystal has 4 neighbours at a mean 2.35 Å. The largest moments, in μB, are 0.10 on Si, 0.10 on Si and 0.10 on Si.", "nearest_atoms_Å": ["Bi -0.91 0.91 0.91", "Se 0.91 -0.91 -0.91", "Si 1.83 1.15 -1.83", "Si 1.83 -1.83 1.15", "Si -1.15 -1.83 -1.83", "Si -2.54 -0.36 2.54", "Si -2.54 2.54 -0.36", "Si 0.36 2.54 2.54"]}, "Bader_charges_and_volumes_in_HSE06": "Bi +0.00 e and 31.9 Å³; Se -1.01 e and 26.3 Å³", "elastic_dipole_eV": {"HSE06": [10.5, 10.5, 10.5, 2.3, -2.3, -2.3], "DD-r²SCAN": [11.1, 11.1, 11.1, 2.4, -2.4, -2.4], "r²SCAN": [11.0, 11.0, 11.0, 2.3, -2.3, -2.3]}, "relaxation_volume_Å3": {"HSE06": 17.2, "DD-r²SCAN": 18.0, "r²SCAN": 18.2}, "slopes_of_the_formation_energy": {"meV_per_%_of_biaxial_strain": {"(0 0 1), (0 1 0), (1 0 0)": {"HSE06": -132, "DD-r²SCAN": -141, "r²SCAN": -139}}, "meV_per_%_of_strain_under_uniaxial_stress": {"[1 1 0], [1 0 1], [0 1 -1]": {"HSE06": -38, "DD-r²SCAN": -41, "r²SCAN": -41}, "[1 -1 0], [1 0 -1], [0 1 1]": {"HSE06": -86, "DD-r²SCAN": -91, "r²SCAN": -90}}}}], "levels": [{"transition": "(+1/0)", "above_the_valence_band_eV": {"HSE06": 0.99, "DD-r²SCAN": 0.9, "r²SCAN": 0.64}, "growth_of_its_distance_from_the_valence_band_meV_per_GPa": {"HSE06": -5, "DD-r²SCAN": -5, "r²SCAN": -6}, "growth_of_its_distance_from_the_conduction_band_meV_per_GPa": {"HSE06": -12, "DD-r²SCAN": -12, "r²SCAN": -12}}], "agreement_of_the_methods": "Each of the defect's volumes and slopes has 3 methods. Of the 11 that aren't close to zero, they agree on every sign, and their range is a median 6% of the largest size. They agree on the order of the charges' volumes.", "series_in_HSE06": {"hydrostatic_pressure": {"volume_change_%": [-1.5, 0.0, 1.5], "pressure_GPa": [1.52, 0.0, -1.42], "band_gap_eV": [1.109, 1.136, 1.162], "charge_+1": {"change_in_formation_energy_meV": [167, 0, -166], "the_same_at_the_conduction_band_meV": [140, 0, -140], "mean_distance_from_Bi_to_its_3_nearest_Si_Å": [2.614, 2.624, 2.634], "mean_distance_from_Se_to_its_3_nearest_Si_Å": [2.392, 2.403, 2.415]}, "charge_0": {"change_in_formation_energy_meV": [158, 0, -158], "mean_distance_from_Bi_to_its_3_nearest_Si_Å": [2.615, 2.625, 2.635], "mean_distance_from_Se_to_its_3_nearest_Si_Å": [2.423, 2.436, 2.449]}, "(+1/0)_above_the_valence_band_eV": [0.984, 0.993, 1.001]}, "biaxial_strain_on_(0 0 1)_unless_another_is_named": {"strain_%": [-2.0, -1.0, 0.0, 1.0, 2.0], "stress_GPa": [-3.92, -1.9, 0.0, 1.8, 3.49], "volume_change_per_unit_strain": 1.26, "band_gap_eV": [0.89, 1.015, 1.136, 0.965, 0.799], "rise_of_the_valence_top_beyond_its_mean_slope_meV": [97, 46, 0, 86, 169], "what_spin–orbit_coupling_would_add_to_that_rise_meV": [0, 0, 0, -14, -16], "charge_+1": {"change_in_formation_energy_meV": [347, 178, 0, -60, -135], "the_same_at_the_conduction_band_meV": [101, 57, 0, -231, -472], "mean_distance_from_Bi_to_its_3_nearest_Si_Å": [2.608, 2.616, 2.624, 2.632, 2.641], "mean_distance_from_Se_to_its_3_nearest_Si_Å": [2.386, 2.394, 2.403, 2.413, 2.423]}, "charge_0": {"change_in_formation_energy_meV": [186, 111, 0, -155, -345], "mean_distance_from_Bi_to_its_3_nearest_Si_Å": [2.611, 2.618, 2.625, 2.634, 2.643], "mean_distance_from_Se_to_its_3_nearest_Si_Å": [2.413, 2.424, 2.436, 2.444, 2.45]}, "(+1/0)_above_the_valence_band_eV": [0.832, 0.926, 0.993, 0.899, 0.783]}, "uniaxial_stress_along_[1 1 0]_unless_another_is_named": {"strain_%": [-1.0, 0.0, 1.0], "stress_GPa": [-1.76, 0.0, 1.7], "volume_change_per_unit_strain": 0.59, "band_gap_eV": [1.027, 1.136, 1.048], "rise_of_the_valence_top_beyond_its_mean_slope_meV": [74, 0, 40], "what_spin–orbit_coupling_would_add_to_that_rise_meV": [-13, 0, -5], "charge_+1": {"direction": ["[1 1 0]", null, "[1 -1 0]"], "change_in_formation_energy_meV": [102, 0, -64], "the_same_at_the_conduction_band_meV": [-8, 0, -152], "mean_distance_from_Bi_to_its_3_nearest_Si_Å": [2.619, 2.624, 2.626], "mean_distance_from_Se_to_its_3_nearest_Si_Å": [2.396, 2.403, 2.405]}, "charge_0": {"direction": ["[1 1 0]", null, "[1 -1 0]"], "change_in_formation_energy_meV": [25, 0, -94], "mean_distance_from_Bi_to_its_3_nearest_Si_Å": [2.62, 2.625, 2.628], "mean_distance_from_Se_to_its_3_nearest_Si_Å": [2.428, 2.436, 2.438]}, "(+1/0)_above_the_valence_band_eV": [0.917, 0.993, 0.964]}}, "run_times": ["HSE06 relaxation and search for lower states of the perfect supercell, in the DFT code (256 atoms): 30 s on one H200.", "HSE06 relaxation and search for lower states, in the DFT code, 2 runs (256 atoms): 43 to 54 s each on one H100.", "HSE06 relaxations and searches for lower states under strain of the perfect supercell, in the DFT code, 2 runs (256 atoms): 59 to 105 s each on one H100.", "HSE06 relaxations and searches for lower states under strain of the perfect supercell, in the DFT code, 2 runs (256 atoms): 61 to 65 s each on one H200.", "HSE06 relaxations and searches for lower states under strain, in the DFT code, 2 runs (256 atoms): 287 to 348 s each on one H100.", "DD-r²SCAN relaxation and search for lower states of the perfect supercell, in the DFT code (256 atoms): 47 s on one H200.", "DD-r²SCAN relaxation and search for lower states, in the DFT code, 2 runs (256 atoms): 57 to 71 s each on one H100.", "r²SCAN relaxation and search for lower states of the perfect supercell, in the DFT code (256 atoms): 158 s on 16 vCPUs (AMD EPYC).", "r²SCAN relaxation and search for lower states, in the DFT code, 2 runs (256 atoms): 298 to 756 s each on 16 vCPUs (AMD EPYC 9755)."]}